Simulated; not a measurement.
{"formula": "Ta4CuSi", "space_group": "I422", "property": "orbital make-up of the electronic states", "method": {"name": "r²SCAN, with Löwdin's projections of the states", "program": "our DFT code", "known_error": "In our tests on 61 crystals, our DFT code and VASP agreed within 0.05 eV on a centre and 1 point on a share nine times in ten, but another choice of orbitals often changes a share by 10 to 60% of itself, and typically moves a centre by 0.1 eV, or by 0.3 for an early metal's d and 0.7 for a metal's p."}, "notes": ["Our DFT code projects the states on free atoms' orbitals, made orthogonal by Löwdin's method, and our own script averages over energy, so counts and shares are approximate.", "A shell's centre is the mean energy of the middle 80% of its filled states, over all its element's atoms, and its marks are the means around their 10% and 90% points. Its count includes its share of the bonds, so a formally empty shell has one too.", "Energies are from the Fermi level, and states are counted down to −12 eV, or −17 for Ta 5d and Si 3p. A shell may have gaps between its marks, so its centre is a mean and needn't be a level. Weight in a distant band can pull a mark far out, and the centre too.", "Densities of states are of both spins, and are converged to about 5%, except beside narrow peaks and in dips. Those at the Fermi level are averaged over about 0.1 eV, so beside a steep edge they take in its tail.", "The rest of the states lies in shells that aren't named, such as most elements' outer s, or in no orbital, as between the atoms. Most metals' empty p shells aren't projected on, so their neighbours' counts and shares take in part of that weight.", "These states are calculated without spin–orbit coupling, which would split Ta 5d."], "structure": {"cell": {"a": 6.205, "c": 4.971}, "sites": [["Ta", "8j", 0.1586, 0.6586, 0.25], ["Cu", "2a", 0, 0, 0], ["Si", "2b", 0, 0, 0.5]], "relaxed_in": "r²SCAN", "starting_structure": "a guess, made by putting other elements into another crystal's structure, and relaxing or resizing it with learned potentials"}, "values": {"filled_shells": {"Ta 5d": {"electrons_per_atom": 4.1, "centre_eV": -2.27, "lower_mark_eV": -5.2, "upper_mark_eV": -0.6}, "Cu 3d": {"electrons_per_atom": 9.5, "centre_eV": -4.18, "lower_mark_eV": -5.0, "upper_mark_eV": -2.6}, "Si 3p": {"electrons_per_atom": 3.1, "centre_eV": -4.1, "lower_mark_eV": -6.5, "upper_mark_eV": -1.6}}, "states_at_the_fermi_level_per_eV_per_atom": 0.53, "mean_states_per_eV_per_atom_in_ranges_from_the_fermi_level": {"−1.5 to 0 eV": 0.77, "−0.3 to 0 eV": 0.38, "0 to 0.3 eV": 0.62, "0 to 1.5 eV": 0.59}, "shares_at_the_fermi_level_percent": {"Ta 5d": 82, "Cu 3d": 6, "Si 3p": 2, "the rest": 10}, "states_at_the_fermi_level_per_eV_per_atom_of_its_element": {"Ta 5d": 0.65, "Cu 3d": 0.18, "Si 3p": 0.066}}, "ground_state": {"method": "r²SCAN", "program": "our DFT code", "energy_above_hull_meV_per_atom": 0, "magnetic_order": "none"}, "notes_on_the_results": {"notes": ["Within 1.5 eV of the Fermi level the density of states, per eV and atom and averaged over about 0.1 eV, is highest (1.12) at −1.10 eV. Within 1.5 eV of the Fermi level it is lowest (0.34) at −0.25 eV."]}, "run_times": {"this_property": ["Our DFT code, r²SCAN single point with density of states (6 atoms, 9×9×9 k-mesh, 17×17×17 k-mesh for the density of states): 19 s on 16 vCPUs (AMD EPYC)."]}}